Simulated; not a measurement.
{"formula": "YTiGe4", "space_group": "Amm2", "property": "orbital make-up of the electronic states", "method": {"name": "r²SCAN, with Löwdin's projections of the states", "program": "our DFT code", "known_error": "In our tests on 61 crystals, our DFT code and VASP agreed within 0.05 eV on a centre and 1 point on a share nine times in ten, but another choice of orbitals often changes a share by 10 to 60% of itself, and typically moves a centre by 0.1 eV, or by 0.3 for an early metal's d and 0.7 for a metal's p."}, "notes": ["Our DFT code projects the states on free atoms' orbitals, made orthogonal by Löwdin's method, and our own script averages over energy, so counts and shares are approximate.", "A shell's centre is the mean energy of the middle 80% of its filled states, over all its element's atoms, and its marks are the means around their 10% and 90% points. Its count includes its share of the bonds, so a formally empty shell has one too.", "Energies are from the Fermi level, and states are counted down to −17 eV. A shell may have gaps between its marks, so its centre is a mean and needn't be a level. Weight in a distant band can pull a mark far out, and the centre too.", "Densities of states are of both spins, and are converged to about 5%, except beside narrow peaks and in dips. Those at the Fermi level are averaged over about 0.1 eV, so beside a steep edge they take in its tail.", "The rest of the states lies in shells that aren't named, such as most elements' outer s, or in no orbital, as between the atoms. Most metals' empty p shells aren't projected on, so their neighbours' counts and shares take in part of that weight.", "The d shell of Y is wide enough to take in part of the neighbours' states, so its weight in the filled states and at the Fermi level can be too high."], "structure": {"cell": {"a": 3.767, "b": 3.794, "c": 15.678}, "sites": [["Y", "2a", 0, 0, 0], ["Ti", "2b", 0.5, 0, 0.215], ["Ge", "2a", 0, 0, 0.3488], ["Ge", "2a", 0, 0, 0.6775], ["Ge", "2b", 0.5, 0, 0.5722], ["Ge", "2b", 0.5, 0, 0.8469]], "relaxed_in": "r²SCAN", "starting_structure": "a guess, made by putting other elements into a structure that a learned potential had relaxed, and scaling its cell"}, "values": {"filled_shells": {"Y 4d": {"electrons_per_atom": 2.2, "centre_eV": -2.6, "lower_mark_eV": -8.4, "upper_mark_eV": -0.5}, "Ti 3d": {"electrons_per_atom": 3.0, "centre_eV": -1.83, "lower_mark_eV": -5.7, "upper_mark_eV": -0.5}, "Ge 4s": {"electrons_per_atom": 1.4, "centre_eV": -8.59, "lower_mark_eV": -11.6, "upper_mark_eV": -3.7}, "Ge 4p": {"electrons_per_atom": 2.8, "centre_eV": -3.33, "lower_mark_eV": -8.5, "upper_mark_eV": -1.0}}, "states_at_the_fermi_level_per_eV_per_atom": 0.3, "mean_states_per_eV_per_atom_in_ranges_from_the_fermi_level": {"−1.5 to 0 eV": 0.53, "−0.3 to 0 eV": 0.31, "0 to 0.3 eV": 0.33, "0 to 1.5 eV": 0.47}, "shares_at_the_fermi_level_percent": {"Ge 4p": 38, "Ti 3d": 33, "Y 4d": 23, "Ge 4s": 4, "the rest": 3}, "states_at_the_fermi_level_per_eV_per_atom_of_its_element": {"Y 4d": 0.42, "Ti 3d": 0.6, "Ge 4s": 0.016, "Ge 4p": 0.17}}, "ground_state": {"method": "r²SCAN", "program": "our DFT code", "energy_above_hull_meV_per_atom": 46, "magnetic_order": "none"}, "notes_on_the_results": {"notes": ["Within 1.5 eV of the Fermi level the density of states, per eV and atom and averaged over about 0.1 eV, is highest (1.03) at the upper end of that range. Within 1.5 eV of the Fermi level it is lowest (0.21) at +0.55 eV."]}, "run_times": {"this_property": ["Our DFT code, r²SCAN single point with density of states (6 atoms, 10×10×10 k-mesh, 5,508-point k-mesh for the density of states): 43 s on 16 vCPUs (AMD EPYC)."]}}